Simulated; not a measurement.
{"formula": "Y9InSi3S21", "space_group": "R3", "property": "band gap", "method": {"name": "HSE06, without phonons or spin–orbit coupling, but for the values that name the coupling", "program": "dft", "known_error": "In our tests on 150 semiconductors to which it gave 1 to 4 eV, HSE06 missed the measured gap by 0.3 eV on average, and was up to about 1 eV too narrow in ionic ones."}, "notes": ["Whether the gap is direct is left open, since the calculated cell is nearly 3 copies of a smaller one, whose bands it folds together."], "values": {"band_gap_eV": 3.0, "gap_type": null, "least_direct_gap_eV": null, "band_gap_with_spin_orbit_eV": 2.99}, "structure": {"cell": {"a": 17.138, "c": 17.038}, "sites": [["Y", "9b", 0.0305, 0.1983, 0], ["Y", "9b", 0.0323, 0.1879, 0.6613], ["Y", "9b", 0.0348, 0.1998, 0.3218], ["Y", "9b", 0.1665, 0.6987, 0.489], ["Y", "9b", 0.1679, 0.7009, 0.166], ["Y", "9b", 0.1771, 0.6979, 0.8279], ["In", "3a", 0, 0, 0.4005], ["In", "3a", 0, 0, 0.9008], ["Si", "9b", 0.0011, 0.6698, 0.0237], ["Si", "9b", 0.0034, 0.3335, 0.5238], ["S", "9b", 0.0047, 0.6691, 0.9006], ["S", "9b", 0.0054, 0.3367, 0.4006], ["S", "9b", 0.0153, 0.5604, 0.4061], ["S", "9b", 0.0219, 0.1374, 0.4793], ["S", "9b", 0.0225, 0.5635, 0.7411], ["S", "9b", 0.0222, 0.139, 0.8198], ["S", "9b", 0.0233, 0.5676, 0.073], ["S", "9b", 0.0227, 0.1417, 0.1525], ["S", "9b", 0.1202, 0.3515, 0.9074], ["S", "9b", 0.1247, 0.3506, 0.5741], ["S", "9b", 0.1243, 0.3585, 0.2388], ["S", "9b", 0.1366, 0.1169, 0.9799], ["S", "9b", 0.1396, 0.1149, 0.3192], ["S", "9b", 0.1422, 0.1192, 0.6524]], "relaxed_in": "r²SCAN", "starting_structure": "a guess, made by putting other elements into another crystal's structure, and relaxing or resizing it with learned potentials"}, "ground_state": {"method": "r²SCAN", "program": "dft", "energy_above_hull_meV_per_atom": 1, "band_gap_eV": 2.42, "magnetic_order": "none"}, "notes_on_the_results": {"notes": ["The gap with spin–orbit coupling is HSE06's, less the 0.01 eV that the coupling takes from the gap in r²SCAN on this structure."]}, "run_times": {"this_property": ["HSE06 single point with band energies (68 atoms, 4 k-points, bands at 3 k-points): 3.9 min on 32 vCPUs (Intel Xeon).", "r²SCAN+SOC single point with band energies (68 atoms, 2×2×2 k-mesh, with a search for the band edges over many further k-points): 14 min on 16 vCPUs (Intel Xeon).", "Together these used 5.8 vCPU-hours.", "Of these, the runs added for a study of the band edges with spin–orbit coupling (methods run: r²SCAN+SOC) used 3.7 vCPU-hours.", "A calculation may also rest on runs that weren't added for it."]}}